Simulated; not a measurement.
{"formula": "In2Se5", "space_group": "C2/c", "property": "orbital make-up of the electronic states", "method": {"name": "r²SCAN+rVV10, with Löwdin's projections of the states", "program": "our DFT code", "known_error": "In our tests on 61 crystals, our DFT code and VASP agreed within 0.05 eV on a centre and 1 point on a share nine times in ten, but another choice of orbitals often changes a share by 10 to 60% of itself, and typically moves a centre by 0.1 eV, or by 0.3 for an early metal's d and 0.7 for a metal's p."}, "notes": ["Our DFT code projects the states on free atoms' orbitals, made orthogonal by Löwdin's method, and our own script averages over energy, so counts and shares are approximate.", "A shell's centre is the mean energy of the middle 80% of its filled states, over all its element's atoms, and its marks are the means around their 10% and 90% points. Its count includes its share of the bonds, so a formally empty shell has one too.", "Energies are from the valence-band top, and states are counted down to −17 eV. A shell may have gaps between its marks, so its centre is a mean and needn't be a level. Weight in a distant band can pull a mark far out, and the centre too.", "The shares of the highest filled and the lowest empty state are means over any states that are degenerate with them. Those within 0.3 eV can differ, since a flatter band nearby can outweigh that state.", "The rest of the states lies in shells that aren't named, such as most elements' outer s, or in no orbital, as between the atoms.", "These states are calculated without spin–orbit coupling, which would split In 5p and Se 4p.", "The remaining notes are on the crystal's structure and ground state.", "The gap in r²SCAN+rVV10 is typically 20 to 30% too narrow, by our tests."], "caution": "The crystal's structure or ground state is in some doubt; see the notes after the results.", "values": {"filled_shells": {"In 5s": {"electrons_per_atom": 1.0, "centre_eV": -5.86, "lower_mark_eV": -11.8, "upper_mark_eV": -3.1}, "In 5p": {"electrons_per_atom": 1.5, "centre_eV": null, "lower_mark_eV": null, "upper_mark_eV": -1.6}, "Se 4p": {"electrons_per_atom": 4.3, "centre_eV": -2.61, "lower_mark_eV": -5.5, "upper_mark_eV": -0.7}}, "shares_within_0.3_eV_of_the_valence_band_top_percent": {"Se 4p": 91, "In 5p": 3, "In 5s": 3, "the rest": 3}, "shares_within_0.3_eV_of_the_conduction_band_bottom_percent": {"Se 4p": 51, "In 5s": 32, "In 5p": 4, "the rest": 13}, "shares_of_the_highest_filled_state_percent": {"Se 4p": 93, "In 5s": 3, "In 5p": 2, "the rest": 2}, "shares_of_the_lowest_empty_state_percent": {"Se 4p": 44, "In 5s": 40, "In 5p": 2, "the rest": 14}}, "structure": {"cell": {"a": 15.503, "b": 4.089, "c": 37.131, "beta": 98.78}, "sites": [["In", "8f", 0.0099, 0.1161, 0.4451], ["In", "8f", 0.1338, 0.3857, 0.6152], ["In", "8f", 0.2013, 0.2736, 0.7826], ["Se", "4e", 0, 0.2724, 0.25], ["Se", "8f", 0.0355, 0.1105, 0.1275], ["Se", "8f", 0.0514, 0.3756, 0.7999], ["Se", "8f", 0.0884, 0.3893, 0.5416], ["Se", "8f", 0.1719, 0.0258, 0.4675], ["Se", "8f", 0.1878, 0.3314, 0.9182], ["Se", "8f", 0.1898, 0.2787, 0.7083], ["Se", "8f", 0.2018, 0.025, 0.3679]], "relaxed_in": "r²SCAN+rVV10", "starting_structure": "a guess, made by putting other elements into another crystal's structure, and relaxing or resizing it with learned potentials"}, "ground_state": {"method": "r²SCAN+rVV10", "program": "our DFT code", "energy_above_hull_meV_per_atom": 21, "magnetic_order": "none"}, "notes_on_the_results": {"notes": ["Part of In 5p lies far down, among the s bands, which pull its lower mark down to −13.5 eV, and can pull its centre too, which comes out at −5.56 eV, so neither is given as a value.", "The remaining notes are on the crystal's structure and ground state.", "The crystal's relaxation moved far from the starting structure."]}, "run_times": {"this_property": ["Our DFT code, r²SCAN+rVV10 single point with density of states (42 atoms, 7×7×7 k-mesh, 14×14×14 k-mesh for the density of states): 31 min on 32 vCPUs (AMD EPYC)."]}}